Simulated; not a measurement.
{"title": "Ordered monolayers of R–COOH (R = octadecyl) on bare tetragonal SrTiO₃(001), TiO₂-ended", "method": "Plane-wave PAW DFT in VASP 6.6.1, at 0 K with no vibrations. rev-vdW-DF2 relaxed the structures, and r²SCAN+rVV10, optB88-vdW and BEEF-vdW are single points on those. The three vdW-DFs use VASP's recommended PAW datasets at 500 eV, and r²SCAN+rVV10 harder ones at 600 eV. The single points have real-space projectors, a dipole correction and on a metal a finer mesh of k-points than the relaxations. Smearing is Gaussian, of 0.15 eV on a metal and otherwise 0.03, and energies are extrapolated to none. At each density, rigid molecules with extended chains were packed from random starts, the learned potential PET-MAD-S with D3 relaxed and varied the best of those, and DFT relaxed the lowest few. The free molecule is the lowest of up to four conformers, with its chain extended. A second search on the potential began from the lowest arrangements of the heads and their protons that it had found with ethyl tails.", "known_errors": "This kind of calculation missed our marks against measured monolayers, each of which was compared at its measured density, or else at the one with the lowest energy per molecule. For 33 layers the change of work function was off by 0.5 to 0.6 eV (69 to 87%, by the functional), mostly too negative, which is about as poor as guessing one value. Only 8 of those were measured from a clean face, and there rev-vdW-DF2 was off by 0.4 eV (56%). The tilts of 22 were off by 23° (109%), mostly too large. The thicknesses of 13 were off by 18%, and the densities of 18 by 19%, both mostly too small. The energies are unchecked. A second, harder search of 55 random layers found a packing over 0.1 eV lower for 3 of them, by up to 0.3 eV (16%). It moved their changes of work function, which depend strongly on the packing, by about 0.14 eV (12%) on average, and by up to 1.6 eV. Finer k-points moved 16 layers' energies by at most 0.02 eV (0.3% on average). The layer is a perfect crystal with at most three molecules in its cell, on a flat face. So small a cell can space the heads unevenly, which overstates a layer's crowding. A real layer has disordered chains, domains and pinholes, and may rebuild the face, as thiolates do on Cu, Ag and Au by binding adatoms. The search started from the stated form of the head, with acidic protons free to move, so another form may be lower. No barrier to forming the layer, or to its falling apart, was calculated. The energies leave out the entropy that a gas loses on binding, and any solvent, so they don't by themselves say which density forms. ", "face": {"name": "bare tetragonal SrTiO₃(001), TiO₂-ended", "made": "The slab was cut from the bulk crystal, with 5 planes, of which the lowest 2 are held. Its back is bare and relaxed. It keeps the lattice constants of r²SCAN+rVV10, and was relaxed again in each layer's own cell.", "caveat": "This slab is the plain cut of the crystal's low-temperature form, and leaves out any reconstruction of the real face."}, "molecule": {"formula": "C₁₉H₃₈O₂", "smiles": "OC(=O)CCCCCCCCCCCCCCCCCC", "R": "octadecyl"}, "equation": "R–COOH → RCOO* + H*", "notation": "* marks what is on the face, and a negative energy is downhill from the clean face and the gas. The H* is on one of the face's anions. A tilt is from the face's normal, and the thickness runs from the clean face's highest atom to each molecule's highest, both other than H, and is averaged over the cell's molecules. The change of work function is that of the vacuum level over the face, against that under the slab. It leaves out band bending.", "layers": [{"molecules_per_nm²": 4.95, "area_per_molecule_Å²": 20.2, "molecules_in_the_cell": 3, "k_points": "3×2", "energy_of_the_equation_per_molecule_eV": {"rev-vdW-DF2": -3.2, "r²SCAN+rVV10": -3.44, "optB88-vdW": -3.95, "BEEF-vdW": -2.57}, "energy_per_area_in_rev-vdW-DF2_eV_per_nm²": -15.9, "change_of_work_function_eV": {"rev-vdW-DF2": -0.79, "r²SCAN+rVV10": -0.71, "optB88-vdW": -0.77, "BEEF-vdW": -0.68}, "tilt_of_each_tail_degrees": [31, 31, 31], "thickness_Å": 22.4, "gauche_bonds_within_the_cell's_tails": 0, "each_molecule's_bonds_to_the_face_Å": ["O–Ti 1.97", "O–Ti 2.02, O–Ti 2.04", "O–Ti 2.00"], "packings_relaxed_with_the_potential": 476, "DFT's_other_packings_above_it_eV_per_molecule": [0.04, 0.18]}, {"molecules_per_nm²": 3.3, "area_per_molecule_Å²": 30.3, "molecules_in_the_cell": 1, "k_points": "3×3", "energy_of_the_equation_per_molecule_eV": {"rev-vdW-DF2": -3.64, "r²SCAN+rVV10": -3.89, "optB88-vdW": -4.37, "BEEF-vdW": -3.1}, "energy_per_area_in_rev-vdW-DF2_eV_per_nm²": -12.0, "change_of_work_function_eV": {"rev-vdW-DF2": -0.95, "r²SCAN+rVV10": -0.9, "optB88-vdW": -0.94, "BEEF-vdW": -0.89}, "tilt_of_each_tail_degrees": [55], "thickness_Å": 15.8, "gauche_bonds_within_the_cell's_tails": 0, "each_molecule's_bonds_to_the_face_Å": ["O–Ti 2.04, O–Ti 2.07"], "packings_relaxed_with_the_potential": 236, "DFT's_other_packings_above_it_eV_per_molecule": [0.05, 0.08]}], "between_the_densities": {"molecules_per_nm²_with_the_lowest_energy_per_molecule": {"rev-vdW-DF2": 3.3, "r²SCAN+rVV10": 3.3, "optB88-vdW": 3.3, "BEEF-vdW": 3.3}, "one_density_is_within_0.05_eV_of_the_lowest_in_every_method": true, "energy_of_each_added_molecule_eV": {"from 3.30 to 4.95 per nm²": {"rev-vdW-DF2": -2.3, "r²SCAN+rVV10": -2.6, "optB88-vdW": -3.1, "BEEF-vdW": -1.5}}, "note": "An added molecule's energy is a small difference between two layers, which magnifies their errors several times."}, "structure_of_one_layer": {"molecules_per_nm²": 4.95, "cell_Å": [[5.502, 0.0, 0.0], [0.0, 11.005, 0.0], [0.0, 0.0, 54.0]], "atoms_Å": ["Ti 2.75 2.67 1.09 held", "Ti 5.50 10.92 1.09 held", "O 1.37 1.44 1.02 held", "O 4.13 4.18 1.00 held", "O 4.11 1.43 1.01 held", "O 1.38 4.19 1.01 held", "Sr 5.50 2.71 2.84 held", "Sr 2.74 10.96 2.84 held", "O 2.76 2.79 2.94 held", "O 5.49 0.02 2.94 held", "Ti 5.48 10.99 4.93", "Ti 2.72 2.72 4.94", "O 4.19 4.08 4.99", "O 1.32 1.46 4.84", "O 1.45 4.20 4.95", "O 4.07 1.33 4.87", "Sr 2.69 11.03 6.78", "Sr 5.46 2.76 6.85", "O 0.10 0.17 6.88", "O 2.75 2.60 6.92", "Ti 2.66 2.90 8.88", "Ti 5.50 10.79 8.80", "O 1.71 1.09 8.99", "O 4.02 4.24 8.69", "O 4.53 1.57 9.03", "O 1.25 3.96 8.71", "Ti 2.75 8.17 1.09 held", "Ti 5.50 5.42 1.09 held", "O 1.37 6.94 1.02 held", "O 4.13 9.68 1.00 held", "O 4.11 6.93 1.01 held", "O 1.38 9.69 1.01 held", "Sr 5.50 8.21 2.84 held", "Sr 2.74 5.46 2.84 held", "O 2.76 8.29 2.94 held", "O 5.49 5.52 2.94 held", "Ti 5.49 5.48 4.95", "Ti 2.72 8.20 4.92", "O 4.18 9.59 5.00", "O 1.31 6.95 4.81", "O 1.43 9.70 4.93", "O 4.07 6.83 4.90", "Sr 2.71 5.51 6.88", "Sr 5.50 8.21 6.79", "O 0.10 5.61 6.89", "O 2.64 8.10 6.87", "Ti 2.83 8.32 8.80", "Ti 5.36 5.52 8.90", "O 1.65 6.68 9.02", "O 4.06 9.74 8.34", "O 4.30 7.01 8.74", "O 1.31 9.46 8.71", "O 2.14 5.87 11.40", "C 0.94 5.70 11.72", "O -0.00 5.42 10.86", "C 0.52 5.89 13.15", "C -0.64 5.06 13.68", "C -0.88 5.39 15.16", "C -1.95 4.56 15.85", "C -2.09 4.90 17.33", "C -3.16 4.09 18.05", "C -3.28 4.42 19.54", "C -4.36 3.61 20.25", "C -4.49 3.93 21.74", "C -5.58 3.12 22.44", "C -5.71 3.44 23.93", "C -6.80 2.63 24.63", "C -6.92 2.95 26.12", "C -8.01 2.14 26.83", "C -8.12 2.47 28.32", "C -9.20 1.66 29.04", "C -9.32 1.99 30.53", "C -10.40 1.17 31.24", "H 0.27 6.97 13.24", "H 1.42 5.76 13.78", "H -0.41 3.98 13.57", "H -1.54 5.25 13.07", "H -1.14 6.47 15.25", "H 0.08 5.27 15.71", "H -2.92 4.70 15.35", "H -1.71 3.48 15.75", "H -2.31 5.98 17.44", "H -1.11 4.75 17.84", "H -2.95 3.01 17.93", "H -4.14 4.26 17.56", "H -2.31 4.25 20.04", "H -3.49 5.50 19.67", "H -5.34 3.79 19.76", "H -4.16 2.53 20.12", "H -3.52 3.74 22.24", "H -4.69 5.01 21.87", "H -5.38 2.04 22.31", "H -6.55 3.30 21.94", "H -4.73 3.25 24.43", "H -5.91 4.52 24.06", "H -6.60 1.55 24.51", "H -7.77 2.81 24.14", "H -5.95 2.77 26.62", "H -7.13 4.03 26.25", "H -7.80 1.06 26.71", "H -8.98 2.32 26.34", "H -7.14 2.29 28.81", "H -8.33 3.55 28.44", "H -10.18 1.83 28.55", "H -8.99 0.58 28.92", "H -8.34 1.82 31.02", "H -9.53 3.07 30.65", "H -10.48 1.45 32.31", "H -10.18 0.10 31.19", "H -11.38 1.33 30.78", "O 5.03 10.30 10.73", "C 4.16 9.56 11.30", "O 3.33 8.81 10.70", "C 4.16 9.57 12.82", "C 2.98 8.85 13.48", "C 2.94 9.09 14.99", "C 1.82 8.32 15.70", "C 1.72 8.61 17.20", "C 0.61 7.82 17.90", "C 0.49 8.12 19.40", "C -0.61 7.31 20.09", "C -0.74 7.62 21.59", "C -1.84 6.82 22.29", "C -1.96 7.13 23.78", "C -3.06 6.32 24.48", "C -3.18 6.64 25.97", "C -4.28 5.84 26.68", "C -4.39 6.15 28.17", "C -5.48 5.35 28.88", "C -5.60 5.67 30.37", "C -6.69 4.86 31.08", "H 4.20 10.63 13.12", "H 5.13 9.14 13.14", "H 3.04 7.77 13.25", "H 2.05 9.21 13.01", "H 2.82 10.17 15.19", "H 3.91 8.81 15.44", "H 0.85 8.56 15.22", "H 1.96 7.24 15.55", "H 1.54 9.70 17.36", "H 2.69 8.39 17.68", "H 0.79 6.74 17.75", "H -0.36 8.03 17.41", "H 1.46 7.91 19.89", "H 0.30 9.20 19.54", "H -1.58 7.51 19.60", "H -0.42 6.23 19.95", "H 0.23 7.42 22.09", "H -0.93 8.70 21.73", "H -1.64 5.73 22.15", "H -2.81 7.01 21.79", "H -0.99 6.93 24.28", "H -2.15 8.21 23.92", "H -2.87 5.24 24.35", "H -4.03 6.52 23.99", "H -2.21 6.44 26.47", "H -3.37 7.72 26.11", "H -4.09 4.76 26.54", "H -5.25 6.04 26.19", "H -3.42 5.96 28.66", "H -4.58 7.23 28.31", "H -6.46 5.55 28.39", "H -5.29 4.27 28.75", "H -4.62 5.48 30.86", "H -5.79 6.75 30.50", "H -6.76 5.12 32.14", "H -6.49 3.78 31.01", "H -7.67 5.04 30.62", "O 2.42 0.65 11.41", "C 2.51 1.86 11.73", "O 2.73 2.82 10.87", "C 2.32 2.27 13.17", "C 1.18 1.49 13.82", "C 1.02 1.79 15.31", "C -0.08 0.96 15.97", "C -0.23 1.25 17.46", "C -1.33 0.44 18.14", "C -1.46 0.74 19.63", "C -2.56 -0.06 20.32", "C -2.69 0.25 21.81", "C -3.78 -0.56 22.51", "C -3.91 -0.24 24.00", "C -5.00 -1.04 24.70", "C -5.12 -0.73 26.19", "C -6.21 -1.52 26.90", "C -6.32 -1.21 28.39", "C -7.40 -2.01 29.11", "C -7.50 -1.71 30.60", "C -8.58 -2.53 31.31", "H 2.16 3.36 13.22", "H 3.27 2.06 13.70", "H 1.35 0.41 13.67", "H 0.23 1.71 13.29", "H 0.81 2.86 15.46", "H 1.98 1.59 15.83", "H -1.05 1.16 15.46", "H 0.12 -0.12 15.82", "H -0.43 2.33 17.61", "H 0.73 1.06 17.97", "H -1.14 -0.64 17.99", "H -2.30 0.64 17.64", "H -0.50 0.54 20.13", "H -1.66 1.82 19.77", "H -3.53 0.14 19.82", "H -2.37 -1.15 20.18", "H -1.72 0.05 22.31", "H -2.88 1.33 21.95", "H -3.59 -1.64 22.37", "H -4.75 -0.36 22.01", "H -2.93 -0.44 24.49", "H -4.09 0.84 24.13", "H -4.81 -2.12 24.56", "H -5.97 -0.84 24.20", "H -4.15 -0.92 26.68", "H -5.31 0.36 26.32", "H -6.02 -2.61 26.76", "H -7.19 -1.33 26.41", "H -5.34 -1.40 28.87", "H -6.51 -0.13 28.52", "H -8.38 -1.82 28.63", "H -7.21 -3.10 28.96", "H -6.52 -1.89 31.08", "H -7.70 -0.63 30.74", "H -8.65 -2.28 32.38", "H -8.37 -3.61 31.23", "H -9.57 -2.36 30.86", "H 2.02 6.26 9.89", "H 5.02 2.10 9.69", "H 2.11 0.73 9.87"]}, "run_times": ["rev-vdW-DF2 relaxation of a molecule in VASP, with the learned potential PET-MAD-S choosing the steps, 2 runs (59 atoms): 527 to 528 s each on 32 vCPUs (AMD EPYC).", "single points of a molecule in VASP, in rev-vdW-DF2, optB88-vdW, BEEF-vdW (59 atoms): 360 s on 32 vCPUs (Intel Xeon).", "single points of a molecule in VASP, in r²SCAN+rVV10 (59 atoms): 431 s on 32 vCPUs (AMD EPYC).", "search over packings with the learned potential PET-MAD-S and D3, 6 runs (85 to 229 atoms): 1,102 to 3,534 s each on 32 vCPUs (AMD EPYC, Intel Xeon).", "rev-vdW-DF2 relaxation in VASP, with the learned potential PET-MAD-S choosing the steps, 8 runs (52 to 229 atoms): 425 to 3,381 s each on 32 vCPUs (AMD EPYC, Intel Xeon).", "single points in VASP, in rev-vdW-DF2, optB88-vdW, BEEF-vdW, 3 runs (52 to 229 atoms): 628 to 1,460 s each on 32 vCPUs (AMD EPYC, Intel Xeon).", "single points in VASP, in r²SCAN+rVV10, 4 runs (26 to 229 atoms): 527 to 2,978 s each on 32 vCPUs (AMD EPYC, Intel Xeon).", "single points in VASP, in rev-vdW-DF2, with spin, 2 runs (85 to 229 atoms): 420 to 1,605 s each on 32 vCPUs (AMD EPYC).", "search over packings with the learned potential PET-MAD-S and D3, 6 runs (37 to 85 atoms): 197 to 933 s each on 16 vCPUs (AMD EPYC, Intel Xeon).", "rev-vdW-DF2 relaxation in VASP, with the learned potential PET-MAD-S choosing the steps, 2 runs (26 atoms): 502 to 873 s each on 16 vCPUs (AMD EPYC, Intel Xeon).", "single points in VASP, in rev-vdW-DF2, optB88-vdW, BEEF-vdW (26 atoms): 754 s on 16 vCPUs (AMD EPYC)."]}